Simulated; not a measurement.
{"formula": "Zn3Al2Cr12Se24", "space_group": "I-4m2", "property": "Bader charges", "method": {"name": "r²SCAN, with Bader's analysis of the density", "program": "our DFT code", "known_error": "In our tests on over 100 crystals, our DFT code's and VASP's mean charges of an element differed by 0.01 e in the median, and by about 0.3 e at most, in perchlorates, where our DFT code's match a calculation with all the electrons."}, "notes": ["Sites are numbered by element in the order of the structure's list, and are given only where an element's atoms differ by 0.05 e or more.", "A Bader charge is not an oxidation state: in a salt it's usually smaller, and in an alloy it also counts how the atoms share the space.", "Our own script averages the atoms' charges, and gives any maximum of the density on a bond between two like atoms of a non-metal or metalloid to those atoms.", "The remaining notes are on the crystal's structure and ground state.", "r²SCAN can choose the wrong magnetic order, or give one to a crystal that really has none."], "caution": "The crystal's structure or ground state is in some doubt; see the notes after the results.", "values": {"mean_charges_e": {"Zn": 0.84, "Al": 2.21, "Cr": 1.28, "Se": -0.93}, "charges_of_unlike_sites_e": {"Se1": -0.85, "Se2": -0.84, "Se3": -0.74, "Se4": -1.15, "Se5": -1.11, "Se6": -0.87}, "mean_basin_volumes_Å3": {"Zn": 14.9, "Al": 6.8, "Cr": 10.7, "Se": 28.6}}, "structure": {"cell": {"a": 7.442, "c": 31.547}, "sites": [["Zn", "2a", 0, 0, 0], ["Zn", "4f", 0, 0.5, 0.0829], ["Al", "4e", 0, 0, 0.3312], ["Cr", "8i", 0.2379, 0, 0.7928], ["Cr", "8i", 0.2465, 0, 0.1266], ["Cr", "8i", 0.2498, 0, 0.4582], ["Se", "8i", 0.2313, 0, 0.5382], ["Se", "8i", 0.2307, 0, 0.8723], ["Se", "8i", 0.2334, 0, 0.2054], ["Se", "8i", 0.2665, 0, 0.7113], ["Se", "8i", 0.2643, 0, 0.3768], ["Se", "8i", 0.2694, 0, 0.0452]], "relaxed_in": "r²SCAN", "starting_structure": "a guess, made by putting other elements into another crystal's structure, and relaxing or resizing it with learned potentials"}, "ground_state": {"method": "r²SCAN", "program": "our DFT code", "energy_above_hull_meV_per_atom": 4, "magnetic_order": "ferromagnetic"}, "notes_on_the_results": {"notes": ["The remaining notes are on the crystal's structure and ground state.", "Without a U, the gap in r²SCAN of a compound with moments on an open d shell can be several times too narrow."]}, "run_times": {"this_property": ["Our DFT code, r²SCAN single point with Bader charges (41 atoms, 64 k-points, spin-polarised): 2.6 min on 16 vCPUs (AMD EPYC)."]}}